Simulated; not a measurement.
{"formula": "BaY2Ge3O10", "space_group": "P2_1/m", "property": "phonon spectrum", "method": {"name": "harmonic phonons by finite displacements in r²SCAN", "program": "The DFT code for the forces and phonopy 4.13 for the interpolation, with our own scripts for the force constants and sums", "known_error": "In our tests of r²SCAN on insulators without moments, the highest optical frequency at Γ, without any longitudinal shift, was typically 1.3% from the measured one (91 crystals) and the entropy at 298 K 1.2% (62), with nine in ten within about 6 and 4%, but one soft polar mode was 30% too low."}, "notes": ["The force constants are from frozen waves at 8 distinct wavevectors, on a superlattice that is at least 11 Å across.", "The LO–TO splitting is from Born charges and ε∞ found by perturbation theory with r²SCAN.", "The optical frequencies at Γ are without the shift of the longitudinal modes.", "The sums over the modes are given whether or not the crystal survives to each temperature, and leave out anharmonicity and thermal expansion.", "An instability between the calculated wavevectors could be missed, as could a weak one to a uniform strain.", "The Debye temperature is that of a Debye spectrum with the same mean frequency, and can lie far from the usual one, which rests on the sound waves.", "The dispersion's lines are in the reciprocal axes of the conventional cell, and run from Γ up to the wave that doubles the primitive cell. A point with * is interpolated, which is least sure for the lowest branches, and can make a real mode imaginary. At ζ = 0 the longitudinal modes have their shift for that direction. Only the lowest and the highest modes are listed, and … stands for the rest.", "Wavevectors q are in the reciprocal axes of the conventional cell.", "The remaining notes are on the crystal's structure and ground state.", "The gap in r²SCAN is typically 20 to 30% too narrow, by our tests."], "values": {"has_imaginary_modes": false, "highest_frequency_cm-1": 868, "optical_frequencies_at_gamma_cm-1": [62, 65, 77, 78, 79, 83, 84, 97, 102, 106, 106, 107, 111, 117, 123, 128, 130, 137, 142, 146, 161, 162, 165, 175, 188, 194, 197, 201, 201, 203, 209, 214, 216, 227, 228, 239, 243, 253, 263, 264, 269, 273, 273, 285, 285, 297, 304, 317, 341, 345, 345, 347, 350, 361, 366, 366, 370, 373, 383, 394, 398, 424, 427, 436, 451, 456, 472, 490, 494, 500, 505, 511, 516, 704, 706, 724, 727, 738, 741, 750, 761, 766, 767, 779, 780, 799, 816, 822, 823, 832, 836, 846, 855], "highest_longitudinal_frequency_at_gamma_cm-1": 868, "frequencies_at_zone_boundary_cm-1": {"q = (0, 1/2, 0)": [32, 32, 42, 42, 64, 64, 78, 78, 91, 91, 94, 94, 103, 103, 113, 113, 118, 118, 128, 128, 143, 143, 158, 158, 164, 164, 177, 177, 199, 199, 204, 204, 210, 210, 220, 220, 232, 232, 237, 237, 255, 255, 270, 270, 271, 271, 282, 282, 304, 304, 327, 327, 345, 345, 355, 355, 361, 361, 368, 368, 379, 379, 406, 406, 434, 434, 451, 451, 472, 472, 496, 496, 508, 508, 518, 518, 706, 706, 725, 725, 744, 744, 762, 762, 767, 767, 779, 779, 818, 818, 827, 827, 842, 842, 854, 854], "q = (0, 1/2, 1/2)": [44, 44, 74, 74, 77, 77, 83, 83, 88, 88, 97, 97, 108, 108, 109, 109, 124, 124, 144, 144, 148, 148, 151, 151, 172, 172, 186, 186, 195, 195, 204, 204, 216, 216, 221, 221, 226, 226, 248, 248, 252, 252, 261, 261, 269, 269, 280, 280, 310, 310, 327, 327, 336, 336, 345, 345, 360, 360, 373, 373, 386, 386, 410, 410, 412, 412, 440, 440, 480, 480, 492, 492, 507, 507, 516, 516, 718, 718, 734, 734, 748, 748, 758, 758, 778, 778, 780, 780, 812, 812, 828, 828, 838, 838, 859, 859], "q = (0, 0, 1/2)": [49, 59, 63, 66, 70, 75, 80, 82, 92, 92, 99, 99, 102, 108, 110, 118, 122, 124, 131, 134, 148, 151, 153, 158, 173, 186, 186, 187, 189, 195, 203, 207, 207, 217, 224, 228, 228, 232, 234, 235, 256, 258, 260, 265, 266, 274, 276, 296, 299, 307, 327, 328, 330, 335, 344, 354, 354, 364, 366, 375, 389, 392, 404, 410, 411, 415, 422, 455, 475, 485, 490, 502, 503, 505, 511, 515, 718, 719, 731, 739, 742, 754, 756, 757, 767, 776, 780, 806, 811, 815, 816, 830, 832, 841, 858, 861], "q = (1/2, 0, 0)": [56, 63, 70, 73, 82, 83, 84, 85, 87, 89, 99, 99, 102, 108, 108, 111, 114, 123, 123, 139, 144, 146, 154, 157, 167, 170, 176, 181, 183, 184, 187, 201, 207, 218, 224, 228, 229, 232, 239, 244, 254, 264, 271, 278, 278, 280, 288, 291, 302, 304, 314, 322, 328, 330, 352, 356, 359, 360, 366, 380, 386, 397, 399, 410, 411, 418, 434, 443, 454, 457, 479, 498, 503, 523, 529, 541, 707, 708, 731, 738, 749, 749, 751, 754, 773, 778, 786, 791, 808, 812, 828, 828, 830, 843, 844, 861], "q = (1/2, 1/2, 1/2)": [59, 59, 77, 77, 88, 88, 94, 94, 99, 99, 108, 108, 116, 116, 121, 121, 125, 125, 137, 137, 144, 144, 151, 151, 171, 171, 186, 186, 191, 191, 208, 208, 213, 213, 222, 222, 231, 231, 244, 244, 252, 252, 269, 269, 274, 274, 285, 285, 298, 298, 314, 314, 338, 338, 349, 349, 361, 361, 386, 386, 389, 389, 401, 401, 418, 418, 430, 430, 443, 443, 493, 493, 513, 513, 535, 535, 718, 718, 724, 724, 741, 741, 766, 766, 783, 783, 798, 798, 807, 807, 826, 826, 842, 842, 845, 845], "q = (1/2, 0, 1/2)": [63, 65, 66, 67, 88, 91, 92, 96, 97, 98, 102, 111, 111, 119, 122, 123, 129, 131, 133, 134, 142, 142, 149, 154, 166, 180, 182, 186, 193, 194, 195, 216, 216, 217, 224, 228, 229, 231, 237, 239, 255, 258, 260, 265, 273, 278, 285, 285, 298, 300, 320, 321, 326, 336, 349, 350, 355, 368, 380, 384, 393, 394, 394, 412, 416, 419, 424, 428, 441, 453, 483, 498, 509, 517, 531, 539, 716, 721, 725, 725, 739, 742, 760, 776, 776, 789, 796, 797, 806, 808, 827, 830, 831, 843, 846, 852], "q = (1/2, 1/2, 0)": [64, 64, 72, 72, 80, 80, 88, 88, 90, 90, 93, 93, 106, 106, 109, 109, 116, 116, 136, 136, 141, 141, 160, 160, 164, 164, 174, 174, 189, 189, 199, 199, 209, 209, 224, 224, 225, 225, 251, 251, 264, 264, 269, 269, 280, 280, 284, 284, 302, 302, 324, 324, 326, 326, 345, 345, 373, 373, 376, 376, 382, 382, 403, 403, 421, 421, 433, 433, 453, 453, 492, 492, 511, 511, 537, 537, 708, 708, 736, 736, 744, 744, 755, 755, 779, 779, 783, 783, 811, 811, 827, 827, 841, 841, 850, 850]}, "dispersion_cm-1": {"(ζ, 0, 0)": {"ζ = 0": [0, 0, 0, 62, 65, 77, 78, 79, 84, 86, 97, 102, 106, 106, 111, 113, 117, "…", 823, 836, 846, 853, 866], "ζ = 1/4*": [40, 45, 65, 67, 70, 74, 76, 79, 89, 90, 96, 96, 100, 105, 116, "…", 825, 834, 844, 848, 862], "ζ = 1/2": [57, 63, 70, 73, 82, 83, 84, 85, 87, 89, 99, 99, 102, 107, 108, "…", 828, 830, 843, 844, 861]}, "(0, ζ, 0)": {"ζ = 0": [0, 0, 0, 65, 67, 77, 78, 79, 83, 84, 97, 102, 106, 107, 109, 111, 117, "…", 832, 836, 846, 853, 855], "ζ = 1/4*": [14, 22, 32, 51, 65, 73, 75, 84, 86, 90, 94, 100, 100, 110, 110, "…", 830, 839, 845, 853, 855], "ζ = 1/2": [32, 32, 42, 42, 64, 64, 78, 78, 91, 91, 94, 94, 103, 103, 113, 113, 118, 118, 128, 128, 143, 143, 158, 158, 164, 164, 177, 177, 199, 199, "…", 779, 779, 818, 818, 827, 827, 842, 842, 854, 854]}, "(0, 0, ζ)": {"ζ = 0": [0, 0, 0, 62, 65, 77, 78, 79, 84, 90, 97, 102, 106, 106, 107, 111, 117, "…", 823, 836, 846, 854, 860], "ζ = 1/4*": [29, 34, 65, 69, 74, 79, 80, 81, 86, 90, 93, 99, 103, 104, 110, "…", 826, 834, 843, 857, 860], "ζ = 1/2": [49, 59, 63, 66, 70, 75, 80, 82, 92, 92, 99, 99, 103, 108, 110, 118, "…", 830, 832, 841, 858, 861]}}, "density_of_states": {"bin_width_cm-1": 50, "percent_of_modes": [1, 10, 12, 9, 10, 9, 7, 7, 6, 4, 4, 0, 0, 0, 6, 6, 7, 1]}, "mean_frequency_cm-1": 365, "mean_frequency_by_element_cm-1": {"Ba": 95, "Y": 191, "Ge": 300, "O": 446}, "debye_temperature_of_the_mean_frequency_K": 700, "widest_gap_cm-1": 163, "branch_groups": [{"branches": 76, "range_cm-1": [0, 541], "kinetic_energy_percent": {"O": 56, "Ge": 21, "Y": 16}}, {"branches": 20, "range_cm-1": [704, 868], "kinetic_energy_percent": {"O": 88, "Ge": 12}}], "zero_point_energy_meV_per_atom": 67.9, "vibrational_free_energy_meV_per_atom": {"50 K": 68, "100 K": 66, "200 K": 55, "298 K": 37, "600 K": -54, "1000 K": -230}, "vibrational_entropy_J_per_K_mol_atoms": {"50 K": 1.8, "100 K": 6.0, "200 K": 14.3, "298 K": 21.1, "600 K": 35.9, "1000 K": 48.0}, "isochoric_heat_capacity_J_per_K_mol_atoms": {"50 K": 3.7, "100 K": 8.8, "200 K": 15.3, "298 K": 18.8, "600 K": 22.9, "1000 K": 24.1}, "isochoric_specific_heat_at_298_K_J_per_g_K": 0.435, "mean_on_site_force_constant_N_per_m": {"Ba": 90, "Y": 243, "Ge": 588, "O": 245}, "rms_displacement_along_one_axis_at_298_K_Å": {"Ba": 0.094, "Y": 0.077, "Ge": 0.075, "O": 0.102}, "rms_displacement_along_one_axis_at_0_K_Å": {"Ba": 0.039, "Y": 0.036, "Ge": 0.036, "O": 0.06}, "rms_displacement_by_axis_at_298_K_Å": {"Ba": {"a": 0.094, "b": 0.093, "c": 0.089}, "Y": {"a": 0.078, "b": 0.078, "c": 0.072}, "Ge": {"a": 0.071, "b": 0.08, "c": 0.071}, "O": {"a": 0.097, "b": 0.105, "c": 0.102}}}, "structure": {"cell": {"a": 5.599, "b": 12.425, "c": 7.001, "beta": 106.41}, "sites": [["Ba", "2e", 0.2344, 0.25, 0.4879], ["Y", "4f", 0.1518, 0.6012, 0.1758], ["Ge", "2e", 0.4199, 0.25, 0.0246], ["Ge", "4f", 0.3052, 0.5523, 0.7017], ["O", "2e", 0.1202, 0.25, 0.8604], ["O", "2e", 0.6583, 0.25, 0.9119], ["O", "4f", 0.1165, 0.5402, 0.8633], ["O", "4f", 0.1358, 0.6174, 0.4875], ["O", "4f", 0.4318, 0.1384, 0.184], ["O", "4f", 0.4479, 0.0686, 0.6809]], "relaxed_in": "r²SCAN", "starting_structure": "a guess, made by putting other elements into another crystal's structure, and relaxing or resizing it with learned potentials"}, "ground_state": {"method": "r²SCAN", "program": "dft", "energy_above_hull_meV_per_atom": 2, "magnetic_order": "none"}, "notes_on_the_results": {"notes": ["The zone's boundary is listed only where a wave doubles the cell. The softest mode there has 33% of its kinetic energy on Ge, 26% on Y, 24% on O and 17% on Ba, and moves the atoms mostly along c."]}, "run_times": {"this_property": ["r²SCAN single point (32 atoms, 32 k-points): 28 s on 4 vCPUs (AMD EPYC).", "r²SCAN single point, 226 runs: from 8 s (32 atoms, 32 k-points) to 91 s (64 atoms, 16 k-points) on 16 vCPUs, summing to 1.9 h.", "r²SCAN DFPT permittivity and Born charges with their ground state (32 atoms, 24 k-points, further k-points of its own for the field's response): 33 s on 16 vCPUs (Intel Xeon).", "phonopy, phonon spectrum and thermal properties from given force constants (32 atoms): 9 s on 4 vCPUs (AMD EPYC).", "phonopy, phonon density of states from given force constants (32 atoms): 4 s on 4 vCPUs (AMD EPYC).", "phonopy, phonon dispersion from given force constants (32 atoms): 2 s on 4 vCPUs (AMD EPYC).", "Together these used 30 vCPU-hours."]}}